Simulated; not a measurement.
{"formula": "Ba2GaAsTe5", "space_group": "Pnma", "property": "band gap", "method": {"name": "HSE06, without phonons or spin–orbit coupling, but for the values that name the coupling", "program": "dft", "known_error": "In our tests on 150 semiconductors to which it gave 1 to 4 eV, HSE06 missed the measured gap by 0.3 eV on average, and was up to about 1 eV too narrow in ionic ones."}, "notes": ["HSE06's band edges were sought on its k-mesh, at points where the ground state's bands lie at or near their edges, and where its own levels pointed to a narrower gap. So a place that symmetry doesn't fix is usually taken from those bands, and is only rough.", "The change that spin–orbit coupling makes to the gap is from HSE06 made self-consistent with it.", "HSE06's band edges weren't searched for again with the coupling, so its gap with that may really be narrower.", "In our tests on 16 gaps under 4 eV, HSE06 with the coupling was 0.2 eV narrower than measured on average, and it can be 1 eV narrower in an ionic crystal.", "Coordinates of k are in the reciprocal axes of the conventional cell."], "caution": "The crystal's structure or ground state is in some doubt; see the notes after the results.", "values": {"band_gap_eV": 1.63, "gap_type": "indirect", "valence_top_at": "near k = (0, 0.48, 0.15)", "conduction_bottom_at": "zone-boundary point k = (0.5, 0, 0.5)", "least_direct_gap_eV": 1.79, "least_direct_gap_at": "near k = (0.42, 0, 0.39)", "band_gap_with_spin_orbit_eV": 1.45, "least_direct_gap_with_spin_orbit_eV": 1.63}, "structure": {"cell": {"a": 13.58, "b": 9.47, "c": 9.775}, "sites": [["Ba", "8d", 0.1745, 0.0069, 0.1296], ["Ga", "4c", 0.4017, 0.25, 0.3394], ["As", "4c", 0.4629, 0.25, 0.992], ["Te", "4c", 0.0121, 0.25, 0.9453], ["Te", "4c", 0.2161, 0.25, 0.4017], ["Te", "4c", 0.2834, 0.25, 0.8928], ["Te", "8d", 0.0563, 0.5377, 0.6721]], "relaxed_in": "r²SCAN+rVV10", "starting_structure": "a guess, made by putting other elements into another crystal's structure, and relaxing or resizing it with learned potentials"}, "ground_state": {"method": "r²SCAN+rVV10", "program": "dft", "energy_above_hull_meV_per_atom": 0, "band_gap_eV": 1.24, "band_gap_with_spin_orbit_eV": 1.09, "magnetic_order": "none"}, "notes_on_the_results": {"notes": ["The remaining notes are on the crystal's structure and ground state.", "The ground state's band edges weren't searched for again with spin–orbit coupling, so its gap with that may be too wide."]}, "run_times": {"this_property": ["HSE06 single point with band energies, 2 runs (36 atoms, 4 k-points): 78 s (bands at 3 k-points) and 96 s (bands at 8 k-points) on 32 vCPUs (Intel Xeon).", "HSE06+SOC single point with band energies (36 atoms, 4 k-points, bands at 3 k-points): 8.0 min on 32 vCPUs (Intel Xeon).", "Together these used 5.8 vCPU-hours."]}}